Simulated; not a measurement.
{"material": "P-3m1 MgBr₂(0001) on C2/c Bi₂Se₃O₁₀(110)", "family": "junctions of semiconductors and insulators", "design": {"substrate": "Bi2Se3O10", "film": "MgBr2", "fit": 1}, "method": "One abrupt interface between two stoichiometric slabs in vacuum, at 0 K, with the film strained to the substrate. Indices are on the axes of each space group's standard setting. Each crystal was relaxed beforehand in r²SCAN+rVV10 in VASP. The learned potential PET-MAD ranked its faces and endings, and with D3 chose the arrangement, and but for magnetic metals and some other magnets set the film's thinning and inner displacements and each slab's far face, which DFT holds as they are. r²SCAN+rVV10 in our DFT code (PAW, 480 eV, dipole correction) relaxed up to 6 Å on each side of the interface, and the same atoms of each slab alone, for up to three pairs of endings. The values are those of the pair with the highest work of separation less the cost of its two cuts, which is the potential's less what the bare slabs gain in DFT. Band edges are those of the unstrained bulk crystals in HSE06, plus any spin–orbit shift, lined up by the atoms' potentials in each slab's middle, and followed to the interface along any field there. The spin–orbit shifts of Bi₂Se₃O₁₀ are HSE06's own, on that build. They're how far the whole zone's edges move, against the mean potential, when the coupling is turned on. The spin–orbit shifts of MgBr₂ are from r²SCAN in VASP.", "check_against_measurements": {"summary": "The valence offsets were compared with published measurements on 103 pairs, whatever face was measured, and the conduction offsets on 40, many of them derived from measured gaps. They were 0.91 and 0.93 eV off (root mean square). Half of the valence offsets were within 0.38 eV, but 19 missed by over 1 eV, and the worst by 3.9 eV. Sorted afterwards, those with a face that is said to be made neutral by a partly filled plane, or with a warning of a field, did no better than predicting no change, and those with a gap of over 6 eV were about 1.2 eV off. The work and the dipole are unchecked. About a fifth of the library was added after this comparison: most of its magnets, ordered alloys and semimetals, every crystal of over 24 atoms, and those with Pr, Nd or a noble gas.", "properties": {"valence offset": {"bar": "missed, with a mean error in a change of 0.92 eV, against a bar of 0.35 and 1.76 for predicting no change", "least_change_taken_as_resolved": "0.95 eV"}, "conduction offset": {"bar": "missed, with a mean error in a change of 0.70 eV, against a bar of 0.35 and 1.42 for predicting no change", "least_change_taken_as_resolved": "0.95 eV"}}}, "known_limit": "Our DFT code often warns that a k-mesh, which is shifted off Γ, lacks the crystal's symmetry. For 107 bulk crystals with that warning, the HSE06 gaps were within 0.1 eV of VASP's. Its effect on the slabs is untested.", "warnings": ["Only those faces of Bi₂Se₃O₁₀ that have small cells were tried, so it may have one of lower energy.", "Nothing tests how far the two crystals would react in time, or whether this interface could be grown. Other faces, endings or oxygen contents can give very different values."], "caution": "Some of these results are doubtful; see the notes after them.", "substrate": {"formula": "Bi2Se3O10", "space_group": "C2/c", "lattice_lengths_A": [15.754, 7.417, 8.029], "face": "(110)", "cells_in_the_ending": 1, "outer_planes_before_relaxing": "O, O at 0.3 Å, Se at 0.6 Å, O at 1.0 Å (the cut goes through a plane of O₂, and leaves it partly filled, with O)", "on_the_relaxed_bare_face": "each element's outermost atom lies at a depth of 0.0 Å for O, 0.4 Å for Se and 1.9 Å for Bi", "hse06_gap_eV": 4.45, "r2scan_rvv10_gap_without_spin_orbit_coupling_eV": 3.95, "spin_orbit_coupling_included": true, "bare_ionisation_energy_eV": 7.98, "bare_electron_affinity_eV": 3.53}, "film": {"formula": "MgBr2", "space_group": "P-3m1", "lattice_lengths_A": [3.824, 3.824, 6.25], "face": "(0001)", "cells_in_the_ending": 1, "outer_planes_before_relaxing": "Br, Mg at 1.5 Å, Br at 3.0 Å", "on_the_relaxed_bare_face": "each element's outermost atom lies at a depth of 0.0 Å for Br and 1.5 Å for Mg", "note": "The lattice lengths are the unstrained crystal's, and the bare levels the strained film's.", "hse06_gap_eV": 5.46, "r2scan_rvv10_gap_without_spin_orbit_coupling_eV": 5.14, "spin_orbit_coupling_included": true, "bare_ionisation_energy_eV": 7.9, "bare_electron_affinity_eV": 2.44}, "fit": "10 cells of MgBr₂(0001) on 2 of Bi₂Se₃O₁₀(110), with [1-210] along [001], in 131.0 Å² and 270 atoms; the film is strained by +5.0% and −1.5% in the plane and −0.8% along its normal", "values": {"valence_offset_eV": 0.05, "conduction_offset_eV": 1.06, "work_of_separation_J_per_m2": 0.14, "shortest_distance_across_A": 3.14, "interface_dipole_eV": -0.03, "alignment": "between types I and II, as the two valence edges are nearly level"}, "standard_errors": {}, "definitions": {"valence_offset_eV": "The film's valence edge less the substrate's.", "conduction_offset_eV": "The film's conduction edge less the substrate's.", "work_of_separation_J_per_m2": "The energy to part the interface into two relaxed slabs, with the film still strained.", "shortest_distance_across_A": "The shortest distance between an atom of the substrate and one of the film.", "interface_dipole_eV": "How far joining raises the film's levels against the substrate's, from where a common vacuum level puts them."}, "search": ["the learned potential PET-MAD, with D3's dispersion, relaxed 32 placings, and has a work of separation of 0.14 J/m² for this one", "Bi₂Se₃O₁₀ ends, before relaxing and in one cell of its face, in O, O at 0.3 Å, Se at 0.6 Å, O at 1.0 Å (the cut goes through a plane of O₂, and leaves it partly filled, with O)", "MgBr₂ ends, before relaxing and in one cell of its face, in Br, Mg at 1.5 Å, Br at 3.0 Å"], "other_endings": [], "bonding": "shortest distance across 3.14 Å (Br–O, the film's atom first); contacts within 1.17 times their covalent radii and 0.7 Å of both atoms' shortest: none", "structure": {"cell_A": [[8.029, 0.0, 0.0], [1.95, 16.317, 0.0], [0.0, 0.0, 51.2]], "symbols": "O O Se O Bi Se O O O O Se O O O Bi Bi O O O Se O O O O Se Bi O Se O O O O Se O Bi Se O O O O Se O O O Bi Bi O O O Se O O O O Se Bi O Se O O O O Se O Bi Se O O O O Se O O O Bi Bi O O O Se O O O O Se Bi O Se O O O O Se O Bi Se O O O O Se O O O Bi Bi O O O Se O O O O Se Bi O Se O O O O Se O Bi Se O O O O Se O O O Bi Bi O O O Se O O O O Se Bi O Se O O O O Se O Bi Se O O O O Se O O O Bi Bi O O O Se O O O O Se Bi O Se O O Br Mg Br Br Mg Br Br Mg Br Br Mg Br Br Mg Br Br Mg Br Br Mg Br Br Mg Br Br Mg Br Br Mg Br Br Mg Br Br Mg Br Br Mg Br Br Mg Br Br Mg Br Br Mg Br Br Mg Br Br Mg Br Br Mg Br Br Mg Br Br Mg Br Br Mg Br Br Mg Br Br Mg Br Br Mg Br Br Mg Br Br Mg Br Br Mg Br Br Mg Br Br Mg Br", "substrate_atoms": 180, "positions_from_the_learned_potential_A": [[6.15, 3.97, 6.73], [0.62, 4.83, 7.35], [7.08, 5.34, 7.16], [3.28, 4.72, 8.01], [5.01, 3.43, 8.61], [2.95, 6.4, 8.16], [4.54, 0.77, 8.5], [4.47, 6.99, 8.6], [3.86, 16.2, 8.51], [6.62, 5.19, 8.89], [3.08, 0.8, 9.23], [7.12, 2.33, 9.29], [2.67, 2.4, 9.24], [2.06, 6.28, 9.65], [1.12, 4.25, 9.81], [5.86, 6.79, 10.32], [4.74, 4.76, 10.61], [7.16, 0.13, 10.97], [3.02, 0.24, 10.79], [7.0, 1.76, 10.84], [7.97, 5.46, 11.39], [8.19, 2.53, 11.67], [2.41, 4.17, 11.71], [5.48, 2.01, 11.43], [4.01, 4.43, 12.15], [1.8, 7.69, 12.23], [3.91, 6.11, 12.67], [8.0, 4.95, 13.07], [6.21, 8.02, 13.08], [6.34, 5.17, 13.39], [3.64, 1.03, 13.39], [8.76, 6.35, 13.7], [1.98, 1.26, 13.71], [6.07, 0.1, 14.11], [5.1, 6.66, 14.52], [6.0, 1.76, 14.7], [4.35, 4.23, 15.04], [7.66, 1.88, 15.06], [1.61, 3.77, 15.27], [2.06, 0.76, 15.4], [2.98, 4.41, 15.95], [6.91, 5.97, 15.99], [2.9, 6.05, 16.15], [5.24, 1.45, 16.2], [1.08, 7.64, 16.45], [0.87, 1.93, 16.94], [4.74, 8.13, 17.19], [7.08, 3.53, 17.24], [3.07, 3.6, 17.39], [7.0, 5.17, 17.44], [2.93, 0.66, 17.98], [8.37, 5.8, 18.11], [2.32, 7.69, 18.32], [5.63, 5.34, 18.35], [3.98, 7.81, 18.69], [4.88, 2.91, 18.86], [6.95, 1.32, 19.28], [3.01, 0.16, 19.68], [1.22, 3.23, 19.68], [1.35, 0.38, 19.99], [3.64, 4.4, 20.0], [3.77, 1.56, 20.31], [1.98, 4.63, 20.32], [6.07, 3.47, 20.71], [8.19, 1.89, 21.15], [5.98, 5.14, 21.22], [4.52, 7.55, 21.98], [7.56, 5.41, 21.69], [1.81, 7.03, 21.71], [2.0, 4.1, 21.98], [2.99, 7.8, 22.54], [1.96, 1.11, 22.61], [5.88, 1.3, 22.43], [5.21, 4.8, 22.75], [4.09, 2.78, 23.03], [0.85, 5.32, 23.62], [7.99, 3.25, 23.76], [7.34, 7.23, 24.2], [2.86, 7.25, 24.1], [1.94, 0.58, 24.19], [3.27, 4.37, 24.41], [3.13, 1.49, 24.87], [5.5, 2.67, 24.78], [0.49, 0.66, 24.94], [7.04, 3.2, 25.21], [5.01, 6.14, 24.71], [6.8, 4.9, 25.28], [2.91, 4.21, 26.17], [1.4, 4.88, 26.07], [4.0, 5.46, 26.58], [3.11, 12.13, 6.73], [5.61, 12.99, 7.35], [4.04, 13.5, 7.16], [8.27, 12.88, 8.01], [1.97, 11.59, 8.61], [7.94, 14.56, 8.16], [1.5, 8.93, 8.5], [9.45, 15.15, 8.6], [6.9, 8.04, 8.51], [3.58, 13.35, 8.89], [8.06, 8.96, 9.23], [4.08, 10.49, 9.29], [7.66, 10.56, 9.24], [7.05, 14.44, 9.65], [6.11, 12.41, 9.81], [2.82, 14.95, 10.32], [1.7, 12.92, 10.61], [4.12, 8.29, 10.97], [8.01, 8.4, 10.79], [3.96, 9.92, 10.84], [4.93, 13.62, 11.39], [5.15, 10.69, 11.67], [7.4, 12.33, 11.71], [2.44, 10.17, 11.43], [9.0, 12.59, 12.15], [6.79, 15.85, 12.23], [8.9, 14.27, 12.67], [4.96, 13.11, 13.07], [3.17, 16.17, 13.08], [3.3, 13.33, 13.39], [8.63, 9.19, 13.39], [5.72, 14.51, 13.7], [6.97, 9.42, 13.71], [3.03, 8.26, 14.11], [2.06, 14.82, 14.52], [2.96, 9.92, 14.7], [9.34, 12.39, 15.04], [4.62, 10.04, 15.06], [6.6, 11.93, 15.27], [7.05, 8.92, 15.4], [7.97, 12.57, 15.95], [3.87, 14.13, 15.99], [7.89, 14.21, 16.15], [2.2, 9.61, 16.2], [6.07, 15.8, 16.45], [5.86, 10.09, 16.94], [9.73, 16.28, 17.19], [4.04, 11.68, 17.24], [8.06, 11.76, 17.39], [3.96, 13.33, 17.44], [7.92, 8.82, 17.98], [5.33, 13.96, 18.11], [7.31, 15.85, 18.32], [2.59, 13.5, 18.35], [8.97, 15.97, 18.69], [1.84, 11.07, 18.86], [3.91, 9.48, 19.28], [8.0, 8.32, 19.68], [6.21, 11.39, 19.68], [6.34, 8.54, 19.99], [8.63, 12.56, 20.0], [8.76, 9.72, 20.31], [6.97, 12.79, 20.32], [3.03, 11.63, 20.71], [5.14, 10.05, 21.14], [2.92, 13.3, 21.24], [9.51, 15.73, 21.97], [4.52, 13.6, 21.63], [6.8, 15.23, 21.68], [6.99, 12.26, 21.99], [7.98, 15.98, 22.53], [6.94, 9.35, 22.61], [2.82, 9.43, 22.39], [2.22, 12.97, 22.79], [9.14, 10.94, 23.1], [5.84, 13.51, 23.53], [4.75, 11.58, 23.76], [4.27, 15.29, 24.21], [7.83, 15.42, 24.08], [6.87, 8.82, 24.18], [8.38, 12.57, 24.51], [7.98, 9.77, 24.93], [2.47, 10.64, 24.81], [5.39, 8.82, 24.86], [3.93, 11.34, 25.28], [1.89, 14.31, 24.83], [3.44, 12.95, 25.61], [7.81, 12.45, 26.22], [6.24, 12.89, 25.9], [8.63, 13.89, 26.63], [0.53, 1.13, 44.47], [2.53, 2.21, 42.99], [0.52, 3.28, 41.52], [0.53, 1.05, 38.3], [2.53, 2.14, 36.82], [0.52, 3.22, 35.34], [0.55, 0.92, 32.07], [2.54, 1.99, 30.58], [0.53, 3.07, 29.1], [2.5, 10.92, 44.47], [4.5, 12.0, 42.99], [2.49, 13.07, 41.52], [2.5, 10.84, 38.3], [4.5, 11.93, 36.82], [2.49, 13.01, 35.34], [2.5, 10.69, 32.15], [4.49, 11.78, 30.69], [2.52, 12.84, 29.19], [8.51, 14.18, 44.47], [2.48, 15.26, 42.99], [6.55, 0.02, 41.52], [8.51, 14.11, 38.3], [2.49, 15.19, 36.82], [8.5, 16.28, 35.34], [8.53, 13.99, 32.11], [2.5, 15.05, 30.6], [8.53, 16.12, 29.12], [4.54, 1.13, 44.47], [6.54, 2.21, 42.99], [4.53, 3.28, 41.52], [4.54, 1.05, 38.3], [6.55, 2.14, 36.82], [4.53, 3.22, 35.34], [4.55, 0.93, 32.08], [6.57, 1.98, 30.59], [4.56, 3.06, 29.11], [8.53, 7.65, 44.47], [2.5, 8.73, 42.99], [8.52, 9.81, 41.52], [8.53, 7.58, 38.3], [2.51, 8.67, 36.82], [8.52, 9.75, 35.34], [8.5, 7.43, 32.1], [2.49, 8.52, 30.66], [8.52, 9.62, 29.16], [6.51, 10.92, 44.47], [8.52, 12.0, 42.99], [6.51, 13.07, 41.52], [6.52, 10.84, 38.3], [8.52, 11.93, 36.82], [6.51, 13.01, 35.34], [6.51, 10.68, 32.13], [8.53, 11.78, 30.68], [6.5, 12.85, 29.23], [4.5, 14.18, 44.47], [6.5, 15.26, 42.99], [2.54, 0.02, 41.52], [4.5, 14.11, 38.3], [6.5, 15.19, 36.82], [4.49, 16.28, 35.34], [4.51, 13.99, 32.12], [6.52, 15.07, 30.62], [4.51, 16.11, 29.11], [6.54, 4.39, 44.47], [8.54, 5.47, 42.99], [6.53, 6.55, 41.52], [6.54, 4.32, 38.3], [8.54, 5.4, 36.82], [6.53, 6.49, 35.34], [6.54, 4.18, 32.04], [8.52, 5.27, 30.58], [6.51, 6.36, 29.08], [4.52, 7.65, 44.47], [6.52, 8.73, 42.99], [4.51, 9.81, 41.52], [4.52, 7.58, 38.3], [6.52, 8.67, 36.82], [4.51, 9.75, 35.34], [4.52, 7.42, 32.09], [6.51, 8.52, 30.61], [4.5, 9.61, 29.16], [2.52, 4.39, 44.47], [4.52, 5.47, 42.99], [2.51, 6.55, 41.52], [2.52, 4.32, 38.3], [4.53, 5.4, 36.82], [2.51, 6.49, 35.34], [2.53, 4.17, 32.05], [4.51, 5.27, 30.55], [2.47, 6.38, 29.17]], "relaxed_positions_A": [[6.15, 3.97, 6.73], [0.62, 4.83, 7.35], [7.08, 5.34, 7.16], [3.28, 4.72, 8.01], [5.01, 3.43, 8.61], [2.95, 6.4, 8.16], [4.54, 0.77, 8.5], [4.47, 6.99, 8.6], [3.86, 16.2, 8.51], [6.62, 5.19, 8.89], [3.08, 0.8, 9.23], [7.12, 2.33, 9.29], [2.67, 2.4, 9.24], [2.06, 6.28, 9.65], [1.12, 4.25, 9.81], [5.86, 6.79, 10.32], [4.74, 4.76, 10.61], [7.16, 0.13, 10.97], [3.02, 0.24, 10.79], [7.0, 1.76, 10.84], [7.97, 5.46, 11.39], [8.19, 2.53, 11.67], [2.41, 4.17, 11.71], [5.48, 2.01, 11.43], [4.01, 4.43, 12.15], [1.8, 7.69, 12.23], [3.91, 6.11, 12.67], [8.0, 4.95, 13.07], [6.21, 8.02, 13.08], [6.34, 5.17, 13.39], [3.64, 1.03, 13.39], [8.76, 6.35, 13.7], [1.98, 1.26, 13.71], [6.07, 0.1, 14.11], [5.1, 6.66, 14.52], [6.0, 1.76, 14.7], [4.35, 4.23, 15.04], [7.66, 1.88, 15.06], [1.61, 3.77, 15.27], [2.06, 0.76, 15.4], [2.98, 4.41, 15.95], [6.91, 5.97, 15.99], [2.9, 6.05, 16.15], [5.24, 1.45, 16.2], [1.08, 7.64, 16.45], [0.87, 1.93, 16.94], [4.74, 8.13, 17.19], [7.08, 3.53, 17.24], [3.07, 3.6, 17.39], [7.0, 5.17, 17.44], [2.93, 0.66, 17.98], [8.37, 5.8, 18.11], [2.32, 7.69, 18.32], [5.63, 5.34, 18.35], [3.98, 7.81, 18.69], [4.88, 2.91, 18.86], [6.95, 1.32, 19.28], [3.01, 0.16, 19.68], [1.22, 3.23, 19.68], [1.35, 0.38, 19.99], [3.64, 4.4, 20.0], [3.77, 1.56, 20.31], [1.98, 4.63, 20.32], [6.07, 3.47, 20.71], [8.2, 1.88, 21.15], [5.97, 5.15, 21.22], [4.52, 7.56, 21.96], [7.55, 5.42, 21.69], [1.82, 7.02, 21.71], [2.0, 4.09, 21.98], [2.99, 7.8, 22.53], [1.97, 1.11, 22.6], [5.88, 1.29, 22.43], [5.2, 4.81, 22.74], [4.1, 2.77, 23.02], [0.85, 5.31, 23.62], [7.99, 3.24, 23.77], [7.35, 7.23, 24.21], [2.87, 7.23, 24.09], [1.94, 0.58, 24.17], [3.28, 4.37, 24.42], [3.12, 1.5, 24.86], [5.51, 2.66, 24.77], [0.49, 0.65, 24.92], [7.04, 3.19, 25.22], [5.01, 6.13, 24.71], [6.8, 4.89, 25.28], [2.91, 4.19, 26.16], [1.39, 4.85, 26.05], [4.0, 5.45, 26.58], [3.11, 12.13, 6.73], [5.61, 12.99, 7.35], [4.04, 13.5, 7.16], [8.27, 12.88, 8.01], [1.97, 11.59, 8.61], [7.94, 14.56, 8.16], [1.5, 8.93, 8.5], [9.45, 15.15, 8.6], [6.9, 8.04, 8.51], [3.58, 13.35, 8.89], [8.06, 8.96, 9.23], [4.08, 10.49, 9.29], [7.66, 10.56, 9.24], [7.05, 14.44, 9.65], [6.11, 12.41, 9.81], [2.82, 14.95, 10.32], [1.7, 12.92, 10.61], [4.12, 8.29, 10.97], [8.01, 8.4, 10.79], [3.96, 9.92, 10.84], [4.93, 13.62, 11.39], [5.15, 10.69, 11.67], [7.4, 12.33, 11.71], [2.44, 10.17, 11.43], [9.0, 12.59, 12.15], [6.79, 15.85, 12.23], [8.9, 14.27, 12.67], [4.96, 13.11, 13.07], [3.17, 16.17, 13.08], [3.3, 13.33, 13.39], [8.63, 9.19, 13.39], [5.72, 14.51, 13.7], [6.97, 9.42, 13.71], [3.03, 8.26, 14.11], [2.06, 14.82, 14.52], [2.96, 9.92, 14.7], [9.34, 12.39, 15.04], [4.62, 10.04, 15.06], [6.6, 11.93, 15.27], [7.05, 8.92, 15.4], [7.97, 12.57, 15.95], [3.87, 14.13, 15.99], [7.89, 14.21, 16.15], [2.2, 9.61, 16.2], [6.07, 15.8, 16.45], [5.86, 10.09, 16.94], [9.73, 16.28, 17.19], [4.04, 11.68, 17.24], [8.06, 11.76, 17.39], [3.96, 13.33, 17.44], [7.92, 8.82, 17.98], [5.33, 13.96, 18.11], [7.31, 15.85, 18.32], [2.59, 13.5, 18.35], [8.97, 15.97, 18.69], [1.84, 11.07, 18.86], [3.91, 9.48, 19.28], [8.0, 8.32, 19.68], [6.21, 11.39, 19.68], [6.34, 8.54, 19.99], [8.63, 12.56, 20.0], [8.76, 9.72, 20.31], [6.97, 12.79, 20.32], [3.03, 11.63, 20.71], [5.15, 10.04, 21.14], [2.92, 13.3, 21.23], [9.52, 15.74, 21.95], [4.52, 13.6, 21.63], [6.81, 15.22, 21.68], [6.99, 12.26, 21.99], [7.99, 15.98, 22.52], [6.96, 9.33, 22.59], [2.82, 9.43, 22.41], [2.21, 12.97, 22.79], [9.14, 10.94, 23.11], [5.83, 13.49, 23.53], [4.76, 11.56, 23.76], [4.28, 15.29, 24.19], [7.85, 15.4, 24.07], [6.88, 8.81, 24.17], [8.37, 12.56, 24.51], [7.97, 9.8, 24.92], [2.47, 10.64, 24.82], [5.38, 8.82, 24.83], [3.94, 11.33, 25.28], [1.89, 14.3, 24.82], [3.46, 12.94, 25.59], [7.81, 12.44, 26.22], [6.24, 12.87, 25.9], [8.64, 13.87, 26.62], [0.52, 1.09, 44.46], [2.52, 2.17, 42.98], [0.52, 3.25, 41.51], [0.53, 1.02, 38.29], [2.53, 2.1, 36.81], [0.52, 3.19, 35.34], [0.55, 0.92, 32.08], [2.54, 1.99, 30.59], [0.53, 3.08, 29.09], [2.5, 10.88, 44.46], [4.5, 11.96, 42.98], [2.49, 13.04, 41.51], [2.5, 10.81, 38.29], [4.5, 11.89, 36.81], [2.49, 12.98, 35.34], [2.5, 10.69, 32.15], [4.49, 11.77, 30.68], [2.51, 12.83, 29.18], [8.51, 14.14, 44.46], [2.48, 15.22, 42.98], [6.55, -0.02, 41.51], [8.51, 14.07, 38.29], [2.48, 15.16, 36.81], [8.5, 16.24, 35.34], [8.53, 13.99, 32.11], [2.5, 15.05, 30.6], [8.52, 16.13, 29.12], [4.54, 1.09, 44.46], [6.54, 2.17, 42.98], [4.53, 3.25, 41.51], [4.54, 1.02, 38.29], [6.54, 2.1, 36.81], [4.53, 3.19, 35.34], [4.55, 0.93, 32.08], [6.57, 1.98, 30.6], [4.56, 3.06, 29.11], [8.53, 7.62, 44.46], [2.5, 8.7, 42.98], [8.52, 9.77, 41.51], [8.53, 7.54, 38.29], [2.51, 8.63, 36.81], [8.52, 9.71, 35.34], [8.5, 7.44, 32.1], [2.49, 8.52, 30.65], [8.52, 9.63, 29.15], [6.51, 10.88, 44.46], [8.51, 11.96, 42.98], [6.5, 13.04, 41.51], [6.51, 10.81, 38.29], [8.52, 11.89, 36.81], [6.5, 12.98, 35.34], [6.51, 10.69, 32.13], [8.53, 11.78, 30.68], [6.51, 12.85, 29.22], [4.49, 14.14, 44.46], [6.49, 15.22, 42.98], [2.53, -0.02, 41.51], [4.49, 14.07, 38.29], [6.5, 15.16, 36.81], [4.48, 16.24, 35.34], [4.5, 13.99, 32.11], [6.52, 15.07, 30.62], [4.5, 16.12, 29.11], [6.53, 4.35, 44.46], [8.53, 5.43, 42.98], [6.53, 6.51, 41.51], [6.54, 4.28, 38.29], [8.54, 5.37, 36.81], [6.53, 6.45, 35.34], [6.54, 4.18, 32.05], [8.53, 5.27, 30.58], [6.52, 6.36, 29.09], [4.52, 7.62, 44.46], [6.52, 8.7, 42.98], [4.51, 9.77, 41.51], [4.52, 7.54, 38.29], [6.52, 8.63, 36.81], [4.51, 9.71, 35.34], [4.52, 7.43, 32.09], [6.51, 8.52, 30.61], [4.5, 9.61, 29.15], [2.52, 4.35, 44.46], [4.52, 5.43, 42.98], [2.51, 6.51, 41.51], [2.52, 4.28, 38.29], [4.52, 5.37, 36.81], [2.51, 6.45, 35.34], [2.53, 4.17, 32.05], [4.52, 5.28, 30.56], [2.47, 6.38, 29.16]], "largest_force_eV_per_A": 0.022}, "notes_on_the_results": {"warnings": ["Bi₂Se₃O₁₀'s bare levels, and so the dipole, are those of its partly filled plane, and may be far from a real surface's. So may the line-up, where the crystals hardly bond.", "The joined cell has rearranged, moving an atom of O in Bi₂Se₃O₁₀ by 1.2 Å, and another search could end elsewhere.", "The comparison with measurements had no search of the whole zone, and took every spin–orbit shift from r²SCAN, so it doesn't test how the edges of Bi₂Se₃O₁₀ are found here."]}, "run_times": ["structure search with the learned potential PET-MAD and D3 (270 atoms): 1,064 s on 16 vCPUs (Intel Xeon).", "r²SCAN+rVV10 potentials and edges of a bulk crystal in our DFT code, 2 runs (3 to 30 atoms): 4 to 12 s each on 16 vCPUs (AMD EPYC).", "HSE06 band edges of a bulk crystal in our DFT code (30 atoms): 10 s on 60 vCPUs (AMD EPYC).", "HSE06 band edges of a bulk crystal in our DFT code (3 atoms): 5 s on 16 vCPUs (AMD EPYC).", "r²SCAN+rVV10 relaxation of a slab in our DFT code, 3 runs (90 to 270 atoms): 63 to 758 s each on 16 vCPUs (Intel Xeon).", "r²SCAN+rVV10 single point of a slab in our DFT code (270 atoms): 457 s on 60 vCPUs (Intel Xeon).", "r²SCAN+rVV10 single point of a slab in our DFT code, 2 runs (90 to 180 atoms): 114 to 254 s each on 16 vCPUs (Intel Xeon).", "HSE06 band edges of Bi₂Se₃O₁₀, at listed points and over the zone, in our DFT code (30 atoms): 31 s on 16 vCPUs (Intel Xeon).", "HSE06 band edges of Bi₂Se₃O₁₀ over the zone, without and with spin–orbit coupling, each started from r²SCAN, in our DFT code (30 atoms): 659 s on 16 vCPUs (Intel Xeon).", "HSE06 band edges of MgBr₂, at listed points and over the zone, in our DFT code (3 atoms): 9 s on 16 vCPUs (AMD EPYC)."]}